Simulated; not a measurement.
{"film": "amorphous In–Ga–Zn oxide (In:Ga:Zn = 5:1:6)", "defect": "an added N₂ molecule", "series": "N₂ molecules in amorphous In–Ga–Zn oxide (In:Ga:Zn = 5:1:6), from site to site", "method": "Plane-wave PAW DFT in our DFT code, at the one k-point (¼, ¼, ¼) and at the film's own fixed lattice. r²SCAN found the structures, with the middle of a smooth cutoff at 330 eV in the searches and then at 540 eV. HSE06, DD-PBE0 and HISS are single points at those structures, at 510 eV. DD-PBE0 has 1/ε∞ = 0.256 of exact exchange, by the film's calculated ε∞, and HISS is a double range-separated hybrid. An even number of electrons was relaxed without spin, and then tested for a lower magnetic state in r²SCAN, but not in the hybrids. \"HSE06, relaxed\" is no single point, but has each structure converged again in HSE06. At each charge DFT relaxed starting structures about the site. Where a first round of those gave a form of the wanted sort, with an even number of electrons, a learned potential proposed more. The lowest form of that sort was taken, which needn't be the lowest in the cell. Where hops were searched, it then settled, step by step, into any lower minimum that it reaches with its charge kept, either over less than 0.2 eV or, if that minimum is no hop away, by a way no higher than its lowest hop. The film wasn't annealed about it. Only whole, neutral N₂ was searched. The first starts lay within about 3.5 Å of the chosen O, and were followed wherever they relaxed to. No dispersion correction was added, which would lower a molecule's energy in the film. Its turning and rattling are treated as harmonic vibrations, which is crude in a wide void. A hop moves the defect by over 1.5 Å, or changes which anions are bonded to each other. It keeps its charge all the way, and in r²SCAN has a barrier back of at least 0.15 eV. Ways on which the charge leaves for a band weren't aimed at, and don't count. A hop may only cross the void that it's in, and leaving that can take several times as much, so the lowest doesn't show how mobile it is. It starts beside its cell's widest void, so the barriers to leaving that are probably higher than those between narrower places. A hop's barrier is r²SCAN's highest saddle over the start, with no zero-point energy or correction for images. Where it has several, those within 0.1 eV of that one were tested too, and some lower ones, as where its prefactor is large. Its rate adds the waiting time over any of them that lengthens the wait by a quarter or more in some method. An untested one may still be the slowest. A rate is along that one way, and counts no time in any minimum but the start. A hop's end may fall further. A single hop may be undone, so these aren't the activation energies of diffusion. Climbing-image nudged elastic bands (NEBs) ran towards the likeliest neighbouring minima. A saddle was sought at each hump, and any that converged was relaxed down both sides, until saddles, or NEBs with no hump, joined the two ends, or a few rounds had run. The lowest hops found are given, with each sort of end in turn. Rates are from harmonic transition-state theory with quantum modes and no thermal expansion, times Skodje and Truhlar's tunnelling factor for a parabolic barrier. A prefactor is one saddle's rate divided by exp(−barrier/kT), so it includes the zero-point energy, which the barrier leaves out. Every method's rate has r²SCAN's prefactor, in which any other mode within 15 cm⁻¹ of zero counts as 15. The modes are the whole cell's, at the lower cutoff. Structures and charges are r²SCAN's. A way that was still unjoined after a few rounds of NEBs was dropped, unless those put it under every joined hop, in which case more were run. In, Ga and Zn count as bonded to O, F or N within 2.65, 2.35 and 2.5 Å, and to Cl within 0.35 more. Two anions are bonded within 2.1 Å, or 2.3 with Cl. A metal's count of O leaves out an added O₂. Its bond to O is broken or made if it passes that length by 0.15 Å on both sides.", "film's_making": "The film is modelled by 7 cubic, periodic and stoichiometric cells of 162 atoms, with no surface and no hydrogen of their own. A learned potential cooled each from a melt, at 10 K/ps from 1,900 to 700 K, at no pressure. 1 more of this film's cells was dropped for beginning to crystallise. r²SCAN relaxed the cells to zero pressure, though a cube keeps a shear stress of about 1 GPa, and aged them: it put a vacancy (neutral, and +2) or a proton at each O, or a hydride beside each metal atom, relaxed, undid that and relaxed again, and kept any form that was over 0.04 eV lower with no O–O or metal–metal bond. A wider search can still find lower ones. A sputtered or ALD film isn't made so, and its structure may differ.", "known_errors": "At 14 sites of seven such defects in two compositions, r²SCAN's search was repeated with about twice the starts and paths. Two, of F and Cl in an O's place, found lower starts and hadn't ended. Of the others' 14 lowest barriers, eight stayed within 0.05 eV, and six fell, by 3 to 23%, so a lower hop is often missed. Converged again in cells four times as large, in r²SCAN at the lower cutoff, 13 barriers moved by 0.06 eV (root mean square; 4% of their mean), and one of them by about 20%. Another, which moves 26 atoms, didn't converge there. At the same structures, 94 r²SCAN barriers, none of them O₂'s, differed in VASP by 0.05 eV (root mean square; 4% of their mean), and the oxide ion's by 9%. Against the RPA at the same structures, 131 barriers of F, Cl, N₂ and the oxide ion differed by 8% in r²SCAN, 4% in HSE06, 5% in DD-PBE0 and 14% in HISS (root mean squares, over their mean of 1.3 eV). These defects' prefactors weren't tested, and nor was the harmonic approximation.", "lab_check": "We know of no measured barrier or rate that is surely this defect's, so these values are unchecked.", "cell": {"atoms": "In30 Ga6 Zn36 O90", "side_Å": 12.78, "film's_density_g/cm³": 6.14}, "site": "cell 3, site 86, an O that was chosen beside its cell's widest void", "charges": [{"charge": "0", "start": {"it_is": "an N₂ molecule", "bonds": ["N–N at 1.100 Å"], "its_anions": [{"atom": "N", "its_metals_(and_how_many_O_each_has)": "Zn at 2.42 Å (4 O)", "Bader_charge_e": -0.08}, {"atom": "N", "its_metals_(and_how_many_O_each_has)": "Zn at 2.31 Å (3 O)", "Bader_charge_e": -0.07}]}, "search": "12 relaxations at neighbouring places, 15 NEBs and 8 saddles, some of which may be the same", "hops": [{"hop": "N₂ moves to another place", "its_move_Å": 3.89, "saddles_on_the_way": 2, "film's_change": {"furthest_move": "N by 4.33 Å", "move_over_0.5_Å": "2 N, 1 In and 1 O", "bonds_broken": "1 In–O", "bonds_made": "1 In–O"}, "saddle": {"its_unstable_mode_moves_most": "N", "bonds": ["N–N at 1.102 Å"], "its_anions": [{"atom": "N", "its_metals_(and_how_many_O_each_has)": "In at 2.37 Å (6 O)", "Bader_charge_e": -0.13}, {"atom": "N", "its_metals_(and_how_many_O_each_has)": "Zn at 2.22 Å (4 O)", "Bader_charge_e": -0.04}], "atoms_within_3.5_Å_of_the_moving_N_xyz": "N 0.00 0.00 0.00; N 0.98 -0.45 0.24; Zn -1.74 1.36 -0.20; O 0.06 2.28 -0.01; O -1.71 -1.53 0.08; Zn -0.19 -2.75 0.29; O 0.46 -2.37 -1.59; Zn -1.62 -1.73 -1.82; O 1.70 0.29 2.51; O -2.24 0.63 -1.99; In 1.08 -0.76 -2.85; Zn 0.48 2.54 -1.90; O 2.70 -0.02 -1.73; In 3.22 0.27 0.54; O -3.06 0.77 1.15; O 0.87 -2.50 2.11", "imaginary_wavenumber_cm⁻¹": 104}, "end": {"it_is": "an N₂ molecule", "bonds": ["N–N at 1.096 Å"], "its_anions": [{"atom": "N", "its_metals_(and_how_many_O_each_has)": "In at 2.31 Å (5 O)", "Bader_charge_e": -0.1}, {"atom": "N", "its_metals_(and_how_many_O_each_has)": "Zn at 2.39 Å (4 O), In at 2.59 Å (5 O)", "Bader_charge_e": -0.05}]}, "end_over_the_start_eV": {"r²SCAN": 1.06, "HSE06": 1.03, "DD-PBE0": 1.03, "HISS": 1.03, "HSE06, relaxed": 1.01}, "barrier_eV": {"r²SCAN": 1.24, "HSE06": 1.24, "DD-PBE0": 1.25, "HISS": 1.29}, "barrier's_range_across_methods": {"eV": 0.05, "percent_of_their_mean": 4}, "zero-point_change_eV": -0.01, "other_saddles_that_slow_it": [{"over_r²SCAN's_highest_eV": {"r²SCAN": -0.06, "HSE06": -0.13, "DD-PBE0": -0.14, "HISS": -0.23}, "imaginary_wavenumber_cm⁻¹": 101, "zero-point_change_eV": 0.01, "prefactor_THz": {"100 °C": 7.2, "250 °C": 8.4, "400 °C": 9.0}}], "rates": {"100 °C": {"prefactor_THz": 19.0, "log10_of_the_rate_per_second": {"r²SCAN": -3.6, "HSE06": -3.5, "DD-PBE0": -3.6, "HISS": -4.2}, "range_in_decades": 0.6}, "250 °C": {"prefactor_THz": 20.0, "log10_of_the_rate_per_second": {"r²SCAN": 1.2, "HSE06": 1.3, "DD-PBE0": 1.3, "HISS": 0.9}, "range_in_decades": 0.4}, "400 °C": {"prefactor_THz": 20.0, "log10_of_the_rate_per_second": {"r²SCAN": 3.8, "HSE06": 3.9, "DD-PBE0": 3.9, "HISS": 3.6}, "range_in_decades": 0.3}}, "notes": ["At the saddle, relaxing in HSE06 led to another structure, with a move of 1.5 Å, so that has no value.", "Its rates count the other saddle given too, while the barrier and the prefactor beside them are those of r²SCAN's highest alone. A height over it is from single points at both saddles, as the search left them, with spin tested only at a narrow gap."]}], "barriers_of_the_other_hops_that_were_found,_in_r²SCAN_at_the_lower_cutoff_eV": [1.29, 1.79]}], "note_on_the_runs": "A run of rough relaxations has up to four, with the time of all and the steps of the longest.", "run_times": ["rough r²SCAN relaxations of a search, in our DFT code, 3 runs (164 atoms): 700 to 1,035 s each on 4 vCPUs (AMD EPYC, Intel Xeon).", "rough r²SCAN bands, with their saddles and descents, in our DFT code, 15 runs (164 atoms): 754 to 8,217 s each on 4 vCPUs (AMD EPYC, Intel Xeon).", "r²SCAN saddle search and single point, in our DFT code (164 atoms): 308 s on 8 vCPUs (Intel Xeon).", "single points in HSE06, DD-PBE0, HISS, with the search for lower states, in our DFT code, 2 runs (164 atoms): 46 to 48 s each on one H100.", "HSE06 saddle search and single point, in our DFT code (164 atoms): 85 s on one H100.", "r²SCAN relaxation and single point, in our DFT code (164 atoms): 259 s on 8 vCPUs (Intel Xeon).", "HSE06 relaxation and single point, in our DFT code (164 atoms): 23 s on one H100.", "the whole cell's rough r²SCAN force constants, by finite differences, in our DFT code, 3 runs (164 atoms): 200 to 209 s each on one H100.", "single points in r²SCAN, HSE06, DD-PBE0, HISS, with the search for lower states, in our DFT code, 2 runs (164 atoms): 43 to 77 s each on one H100."]}